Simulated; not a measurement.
{"material": "perovskite SrTiO₃ with 6 Nd for Sr and 6 Al for Ti in 8 formula units, with its cations in a quasi-random order, stress-free", "wanted": "its energy against competing phases", "series": ["perovskite SrTiO₃ with 6 M for Sr and 6 Al for Ti in 8 formula units, with its cations in a quasi-random order, stress-free: M changes", "perovskite SrTiO₃ with n times 1 Nd for Sr and 1 Al for Ti, with its cations in a quasi-random order, stress-free: the share changes", "perovskite ATiO₃ with 6 Nd for A and 6 Al for Ti in 8 formula units, with its cations in a quasi-random order, stress-free: A changes"], "method": "Plane-wave PAW DFT in VASP 6.6.1 (a patched build, r10), at 0 K and without spin, in a neutral periodic cell, Sr₂Nd₆Ti₂Al₆O₂₄. It has a cutoff of 600 eV, mostly the GW potentials, a correction for Pulay stress, and 8 k-points, moved a quarter of a step off Γ. The 4f shell of Nd is held in the core. Its cations' order is the one in that cell whose pair correlations are nearest to a random alloy's. The learned potential PET-MAD searched for distortions from 34 shaken starts, and PBEsol relaxed its lowest 3 minima and went on from the lowest. As the cell repeats, its remaining Sr and Ti atoms form endless rows of sites under 4 Å apart. Each functional relaxed the atoms and the lattice itself, and went on downhill wherever a vibration at Γ was unstable, alone or with a strain, whose stiffness was taken from the learned potential. So only distortions with this cell's period were tried. Each other phase has its own search and relaxations, in a cell and on a k-mesh of its own. HSE06's energies are for the r²SCAN+rVV10 structures, as PBEsol's on a fine k-mesh plus the hybrid's change from it on a coarse one.", "definitions": "A formula unit is that of the undoped host, SrTiO₃, with its share of any added or missing atoms. Energies have no zero-point or thermal part, and no surfaces. A cell's framework is the bonds of the cations on Ti's sites, up to 1.3 times each one's mean length. The cell counts as its phase while it keeps most of the ideal framework's bonds, gains few others, and keeps roughly its shape, so it may be tilted, distorted, or rebuilt around a dopant. Coordinations are Hoppe's effective ones. Other compounds of these elements, which weren't tried, may lie lower.", "known_errors": ["These energies have no check against measurements for such oxides.", "In four cases, finer k-meshes moved these energies by up to 1.5 meV per formula unit (6% of that difference), and HSE06's by up to 4 meV (1% of that one).", "A doped cell is one arrangement, and not an average over them. So the arrangement, and the cell's shape, can decide the sign of a change, and of a trend with the share.", "The learned potential slightly favours polar forms. Of the first 135 cells that were searched again from another seed, two ended lower, by 1 and 4 meV per formula unit. "], "a_formula_unit_could_split_into": {"perovskite SrTiO₃": 0.25, "perovskite NdAlO₃": 0.75}, "its energy over the compounds into which it could split, in meV per formula unit": {"r²SCAN+rVV10": 73.1, "PBEsol": 59.3, "LDA": 56.8, "HSE06": 74.3, "methods_agree_on_the_sign": "yes"}, "each_phase_in_r²SCAN+rVV10": {"perovskite": {"space_group": "Amm2", "a_b_c_A": [3.791, 3.773, 3.791], "volume_per_formula_unit_A3": 54.22, "mean_bond_A_and_coordination": {"Sr": [2.666, 10.5], "Nd": [2.58, 10.1], "Al": [1.902, 6.0], "Ti": [1.931, 6.0]}, "framework's_bonds": {"ideal": 48, "lost": 0, "new": 0}, "largest_shift_from_an_ideal_site_A": 0.41, "HSE06_gap_eV": 4.46}, "perovskite SrTiO₃": {"space_group": "Cc", "a_b_c_A": [3.899, 3.899, 3.894], "volume_per_formula_unit_A3": 59.2, "mean_bond_A_and_coordination": {"Sr": [2.743, 11.7], "Ti": [1.949, 5.9]}, "framework's_bonds": {"ideal": 24, "lost": 0, "new": 0}, "largest_shift_from_an_ideal_site_A": 0.13, "HSE06_gap_eV": 3.49}, "perovskite NdAlO₃": {"space_group": "R-3c", "a_b_c_A": [3.747, 3.747, 3.746], "volume_per_formula_unit_A3": 52.6, "mean_bond_A_and_coordination": {"Nd": [2.577, 10.2], "Al": [1.89, 6.0]}, "framework's_bonds": {"ideal": 24, "lost": 0, "new": 0}, "largest_shift_from_an_ideal_site_A": 0.25, "HSE06_gap_eV": 5.61}}, "run_times": ["a search with the learned potential PET-MAD, 3 runs (20 to 40 atoms): 71 to 306 s each on 16 vCPUs (AMD EPYC).", "PBEsol relaxation in VASP, 4 runs (40 atoms): 374 to 931 s each on 32 vCPUs (AMD EPYC, Intel Xeon).", "PBEsol forces on displaced atoms in VASP, 4 runs (40 atoms): 756 to 1,303 s each on 32 vCPUs (AMD EPYC, Intel Xeon).", "r²SCAN+rVV10 relaxation in VASP (40 atoms): 1,303 s on 32 vCPUs (AMD EPYC).", "PBEsol permittivity and Born charges by perturbation theory in VASP, 2 runs (40 atoms): 929 to 1,396 s each on 32 vCPUs (AMD EPYC).", "r²SCAN+rVV10 forces on displaced atoms in VASP, 4 runs (40 atoms): 663 to 1,031 s each on 32 vCPUs (AMD EPYC).", "r²SCAN+rVV10 relaxation under constant forces in VASP (40 atoms): 856 s on 32 vCPUs (AMD EPYC).", "r²SCAN+rVV10 levels on a fine mesh in VASP (40 atoms): 479 s on 32 vCPUs (AMD EPYC).", "PBEsol relaxation under constant forces in VASP (40 atoms): 172 s on 32 vCPUs (AMD EPYC).", "PBEsol levels on a fine mesh in VASP, 2 runs (40 atoms): 390 to 465 s each on 32 vCPUs (AMD EPYC).", "LDA relaxation in VASP (40 atoms): 301 s on 32 vCPUs (AMD EPYC).", "LDA forces on displaced atoms in VASP, 2 runs (40 atoms): 166 to 801 s each on 32 vCPUs (AMD EPYC).", "LDA permittivity and Born charges by perturbation theory in VASP (40 atoms): 1,555 s on 32 vCPUs (AMD EPYC).", "LDA relaxation under constant forces in VASP (40 atoms): 127 s on 32 vCPUs (Intel Xeon).", "LDA levels on a fine mesh in VASP (40 atoms): 353 s on 32 vCPUs (AMD EPYC).", "HSE06 single point in VASP, 3 runs (20 to 40 atoms): 289 to 509 s each on 32 vCPUs (AMD EPYC, Intel Xeon).", "dielectric-dependent hybrid single point in VASP (40 atoms): 939 s on 32 vCPUs (AMD EPYC).", "PBEsol relaxation in VASP, 4 runs (20 atoms): 75 to 316 s each on 16 vCPUs (AMD EPYC).", "PBEsol forces on displaced atoms in VASP, 4 runs (20 atoms): 328 to 1,289 s each on 16 vCPUs (AMD EPYC).", "r²SCAN+rVV10 relaxation in VASP, 5 runs (20 atoms): 293 to 1,280 s each on 16 vCPUs (AMD EPYC).", "PBEsol permittivity and Born charges by perturbation theory in VASP, 2 runs (20 atoms): 369 to 1,308 s each on 16 vCPUs (AMD EPYC).", "r²SCAN+rVV10 forces on displaced atoms in VASP, 9 runs (20 atoms): 351 to 840 s each on 16 vCPUs (AMD EPYC).", "LDA relaxation in VASP, 3 runs (20 atoms): 202 to 856 s each on 16 vCPUs (AMD EPYC).", "LDA forces on displaced atoms in VASP, 5 runs (20 atoms): 135 to 369 s each on 16 vCPUs (AMD EPYC, Intel Xeon).", "PBEsol levels on a fine mesh in VASP, 2 runs (20 atoms): 79 to 176 s each on 16 vCPUs (AMD EPYC)."]}